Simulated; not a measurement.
{"property": "local vibrational modes of a defect", "host": "α-Al₂O₃", "formula": "Al2O3", "defect": "F on a site of O paired with N on a site of O", "symbol": "F_O–N_O", "charge": "0", "space_group_of_the_host": "R-3c", "series": ["Local modes of N on a site of O paired with another defect, in α-Al₂O₃", "Local modes of F_O–N_O in α-Al₂O₃, by charge", "Local modes of F_O–N_O(0) across hosts"], "method": "Every value is calculated by DFT, and not measured, in the plane-wave PAW program VASP 6.6.1, and is in the meta-GGA r²SCAN unless it's under another method's name. The cell has 80 sites, on the lattice of r²SCAN in our DFT code, with one mean-value k-point, a cutoff of 500 eV and the PAW files Al, F_GW_new, N_GW_new and O_GW_new. Each run began with a rough one in PBEsol. The form and spin that it starts from were the lowest at this charge in HSE06, in a search of many sites, shapes and spins in our DFT code, on an earlier build, in which this charge is stable for some Fermi levels. That leaves out states whose carrier spreads into the host's bands. Such a search misses a lower form in about 4% of cases. r²SCAN relaxed that start, and moved each light atom (N#2 and F#1) by ±0.02 Å along three axes. The other force constants began as the perfect supercell's in r²SCAN, with guessed springs for new bonds. Those that a local mode needs were then calculated, by further moves along it, until at least 95% of it lay along calculated moves. That analysis is by our own code. To compare methods, the screened hybrid HSE06 and the GGAs PBEsol and RPBE were each set to relax the defect in that cell, and to move it there along the highest of those modes, up to three (only the highest of a degenerate set), allowing for a small change in their shape. All keep that one lattice. Each method's own would change its values. There is no dispersion term, spin–orbit coupling, temperature or zero-point expansion of the lattice.", "lab_check": "For modes of heavier atoms, r²SCAN passed a check against 45 measured lines in semiconductors, with none in an oxide. It found no mode for one. Its harmonic values of the rest were 2.0% off on average and 9% at worst, and its changes between defects in one host were 8% off, with the right sign in 269 of the 270 that were over 3%. HSE06 was about 2% off, and PBEsol and RPBE 3 to 4% too low. Over both H and heavier atoms, 45 isotope shifts were 4.6% off. Most of the measured lines were read in abstracts, reviews and tables, and no mode in a gap of the host's bands was among them.", "known_error": "In 95 defects in oxides, nitrides and other crystals with wide gaps, a cell of about twice this size changed local modes by 0.5% on average and 2.6% at most, but for one that relaxed otherwise. A 2×2×2 k-mesh changed those of about 120 defects by 0.2% on average and 3% at most. Harder PAW files at 950 eV changed 115 defects' modes by 0.5% on average and 7% at most. Moving every atom changed three defects' by at most 0.2%. A mode near a band's edge can count as local in one cell and not in another, and one can be missed if it's weakly localised, above all in a gap, or if it lies mostly on a displaced neighbour. Under 1,000 cm⁻¹ HSE06's values, which come from its forces, are now and then rough. ", "definitions": "A local mode here lies outside the perfect crystal's phonon bands (over 1% above their top, or in a gap and 2.5% clear of them), and has at least 30% of its kinetic energy on the light atoms and their neighbours. The defect's other atoms may have modes of their own, which are given apart, and only where they were calculated and lie over 2% above the bands. The point group is that of the atoms within about 3 Å of the defect, to 0.05 Å. Modes that it makes degenerate are given as one, at their mean, since the cell's shape and its k-points can split them, and can lower the point group too. Wavenumbers are harmonic unless they're called anharmonic, and are for each element's commonest isotope. Whether a mode shows in infrared absorption or Raman scattering isn't calculated. A light atom's force constants and own wavenumbers are with every other atom held, along its three principal axes, and aren't lines of a spectrum. Its quartiles are those of the wavenumbers among which its kinetic energy along that axis is shared once all atoms move. Inside the host's bands these are rough, since they rest mostly on the perfect crystal's force constants, and are no sharp lines. A small v is a vacancy.", "structure_in_r²SCAN": {"shape": "One F lies on a 4-fold site of O, with 4 Al at 1.87 to 2.26 Å. One N lies on a 4-fold site of O, with 4 Al at 1.83 to 1.88 Å. Those two atoms are 2.63 Å apart.", "point_group": "C1", "atoms_Å": {"F#1": "0.000 0.000 0.000", "N#2": "-2.327 1.232 0.002", "Al#3": "-1.659 2.736 0.803", "Al#4": "-4.003 1.405 -0.776", "Al#5": "-1.783 0.071 -1.361", "Al#6": "0.775 -1.429 0.932", "Al#7": "-1.789 0.069 1.381", "Al#8": "0.777 1.483 -0.914"}, "largest_force_left_eV/Å": 0.003}, "electrons_in_r²SCAN": {"net_spin_μB": 0, "least_gap_within_one_spin_at_the_k_point_eV": 6.49, "energies_of_other_net_spins_above_it_unrelaxed_eV": {"2 μB": 6.99}}, "top_of_the_host's_phonon_bands_in_r²SCAN": "877 cm⁻¹, from the force constants of a perfect cell of 190 sites. Those lack the long-range field of the longest longitudinal optical waves, which may lie higher, or in a gap. Without that field a gap among the optical bands can also close, and a mode in it then isn't listed.", "local_modes": [{"r²SCAN_wavenumber_cm⁻¹": 935, "degeneracy": 1, "lies": "7% above the host's phonon bands", "shares_of_its_kinetic_energy": {"N#2": 0.73, "Al#3": 0.07, "Al#5": 0.02}, "moves_for_a_longest_of_1": {"N#2": "-0.39 -0.61 -0.69", "Al#3": "0.08 0.16 0.12", "Al#4": "0.07 0.03 0.07", "Al#5": "0.00 0.09 0.09", "Al#7": "0.03 0.02 0.05"}, "changes_of_bonds_with_those_moves": {"N#2–Al#3": 1.16, "N#2–Al#4": -0.68, "N#2–Al#5": -0.89, "N#2–Al#7": 0.28}, "direction_of_N#2's_move": "46° from the c axis", "isotopes_in_r²SCAN": [{"change": "¹⁵N in place of ¹⁴N at N#2", "wavenumber_cm⁻¹": 913, "shift_cm⁻¹": -22.4}], "by_method_cm⁻¹": {"r²SCAN": 935, "HSE06": 932, "PBEsol": 918, "RPBE": 930}, "methods'_range_as_%_of_their_mean": 1.9}], "light_atoms_in_r²SCAN": [{"atom": "N#2", "neighbours_Å": {"Al#3": 1.83, "Al#4": 1.856, "Al#5": 1.871, "Al#7": 1.882}, "principal_axes": [{"axis": "-0.40 -0.59 -0.70", "force_constant_eV/Å²": 37.3, "own_wavenumber_cm⁻¹": 851, "quartiles_cm⁻¹": [810, 940, 940]}, {"axis": "0.56 -0.76 0.33", "force_constant_eV/Å²": 28.2, "own_wavenumber_cm⁻¹": 740, "quartiles_cm⁻¹": [690, 790, 860]}, {"axis": "0.73 0.26 -0.63", "force_constant_eV/Å²": 17.6, "own_wavenumber_cm⁻¹": 585, "quartiles_cm⁻¹": [470, 600, 680]}]}, {"atom": "F#1", "neighbours_Å": {"Al#6": 1.874, "Al#8": 1.907, "Al#5": 2.244, "Al#7": 2.261}, "principal_axes": [{"axis": "-0.22 0.78 -0.59", "force_constant_eV/Å²": 13.8, "own_wavenumber_cm⁻¹": 444, "quartiles_cm⁻¹": [380, 440, 470]}, {"axis": "0.97 0.11 -0.22", "force_constant_eV/Å²": 9.26, "own_wavenumber_cm⁻¹": 364, "quartiles_cm⁻¹": [310, 320, 380]}, {"axis": "0.11 0.62 0.78", "force_constant_eV/Å²": 5.89, "own_wavenumber_cm⁻¹": 290, "quartiles_cm⁻¹": [240, 270, 280]}]}], "bonds_by_method_Å": {"mean from N#2 to Al#3, Al#4, Al#5 and Al#7": {"r²SCAN": 1.86, "HSE06": 1.859, "PBEsol": 1.861, "RPBE": 1.859}, "mean from F#1 to Al#6 and Al#8": {"r²SCAN": 1.891, "HSE06": 1.893, "PBEsol": 1.895, "RPBE": 1.898}}, "host_crystal": {"primitive_cell_Å": ["-4.7596 0.0000 0.0000", "2.3798 -4.1219 0.0000", "-2.3798 1.3740 4.3321"], "supercell_matrices": {"80 sites": [[-2, -2, 0], [-2, 0, 0], [0, 0, -2]]}}, "run_times": ["r²SCAN relaxation, force constants and local modes, in VASP, in the small cell (80 atoms): 2,141 s on 16 vCPUs (AMD EPYC).", "HSE06 relaxation and displacements, in VASP, in the small cell (80 atoms): 771 s on 16 vCPUs (AMD EPYC).", "PBEsol relaxation and displacements, in VASP, in the small cell (80 atoms): 124 s on 16 vCPUs (AMD EPYC).", "RPBE relaxation and displacements, in VASP, in the small cell (80 atoms): 315 s on 16 vCPUs (AMD EPYC).", "r²SCAN single point at another spin, in VASP, in the small cell (80 atoms): 125 s on 16 vCPUs (AMD EPYC)."]}